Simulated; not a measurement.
{"series": "Interstitials at the 1/2⟨110⟩ edge dislocation in Rh", "what_changes": "the defect", "about": "These values are gathered from the members' own records, and the series may have further members that aren't given here. A pair of members is compared in the methods that have both. The methods disagree on it if two put it in opposite orders, each by more than any stated margin, and it's otherwise too close to tell if one is within that margin. Signs are counted likewise. A percentage is null where the mean size is within the margin. Agreement between methods doesn't show that they're right.", "quantities": [{"quantity": "the binding energy at the best place found, in eV (positive for attraction)", "methods_and_checks": ["Plane-wave PAW DFT, on periodic arrays of dislocations 1 to 4 nm apart. PBEsol relaxed the structures, or RPBE those of Fe, Co and Ni, and the other methods are single points. This kind of calculation narrowly missed its check against measurements. r²SCAN gave 9 of 13 bindings within a factor of 1.5 (median error 18%), while H in Al, N in Fe, O in Ta and Ag in Al were 36 to 70% too weak. Differences between like cases had 13 of 16 signs right, but a median error of 53%, where 50% was allowed. That covers only the hosts Al, Fe, Ni, Cu, Ag, Ta and W."], "members": [{"member": "H"}, {"member": "He"}, {"member": "B"}, {"member": "C"}, {"member": "N"}, {"member": "O"}, {"member": "F"}, {"member": "S", "RPBE": 2.0}, {"member": "Cl"}, {"member": "Rh", "note": "Its record lists doubts."}]}]}